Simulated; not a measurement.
{"property": "migration barrier, by several methods", "host": "GaP", "host_structure": "zinc-blende", "defect": "interstitial Pt", "charge": 0, "unpaired_electrons": 0, "definition": "The highest point of the lowest path that was found on which the guest can travel without end in at least one direction, counted from the defect's lowest form (a form is a relaxed local minimum), at a fixed charge and spin. As for diffusion in equilibrium, the path needn't pass through that form, though a guest that starts there has to get out of it first. The guest may take a host atom's site while that atom stays beside it (within 3.3 Å for the lowest form, unless the path has a lower one, and about 4.7 Å on the way, or 0.3 Å more in the larger cell). It leaves out the energy to form the defect, and any trapping at others. That path is r²SCAN's, for travel in all three dimensions. A rough first look in r²SCAN tried the charges +2, +1 and 0. This one was taken as the lowest of those over part of the gap. It needn't be the stable one at a given Fermi level.", "in_every_method": "The structures are r²SCAN's, in fixed supercells on the host's r²SCAN lattice, and the other methods' values are at those. A method shares the doubts of those that it builds on. There is no zero-point, thermal or spin–orbit term, and the two functionals have no added dispersion term. The values are for supercells with no spin polarisation, and a state with opposite moments on two parts of the defect can be lower.", "check_against_measurements": "The measured barriers were of guests and vacancies, mostly in silicon, all under 2.1 eV, and none of a halogen. RPA+ and CCSD(T) came no nearer than r²SCAN. The search can miss a lower form or path, which no later method would mend, and a measured barrier can include trapping or be along a harder direction.", "methods": [{"method": "r²SCAN", "program": "dft", "how": "Plane-wave PAW DFT, on the host's r²SCAN lattice, with the supercell fixed and all atoms free. Forms were relaxed from many starts and joined by climbing-image elastic bands, in r²SCAN at 420 eV, in 64 sites with 2×2×2 k-points. The search then went on from its low forms and hops in 216 sites with one mean-value k-point. In all it took 53 relaxations and 21 bands in r²SCAN. r²SCAN's barrier is from single points on the deciding structures, at 520 eV with 2×2×2 k-points. Those runs were made earlier, and aren't among the times below.", "known_error": "It missed 20 measured barriers in covalent semiconductors by 0.11 eV on average (at worst 0.75 too low).", "barrier_eV": 0.79}, {"method": "HSE06", "program": "dft", "how": "r²SCAN's value, plus the change from r²SCAN to HSE06 in self-consistent single points, in 64 sites at 520 eV with 2×2×2 k-points.", "known_error": "It missed 20 measured barriers in covalent semiconductors by 0.14 eV on average (at worst 0.76 too low).", "barrier_eV": 0.76}, {"method": "RPA+ on r²SCAN's orbitals", "program": "dft", "how": "r²SCAN's value, plus the change from r²SCAN to exact exchange with random-phase correlation and a local short-range correction, evaluated once on r²SCAN's orbitals. That is for the whole cell of 64 sites at 500 eV, without the cores' correlation, at the one k-point (½, ½, 0).", "known_error": "It missed 19 measured barriers in covalent semiconductors by 0.11 eV on average (at worst 0.78 too low). Another k-point moved its change by up to 0.24 eV in a test with a small gap, and by 0.03 or less in four others.", "barrier_eV": 0.74, "each_run_with_its_scf": ["18.0 minutes on 32 vCPUs, with 19 GiB", "17.8 minutes on 32 vCPUs, with 19 GiB"]}, {"method": "RPA+ on HSE06's orbitals", "program": "dft", "how": "HSE06's value, plus the change from HSE06 to exact exchange with random-phase correlation and a local short-range correction, evaluated once on HSE06's orbitals. That is for the whole cell of 64 sites at 500 eV, without the cores' correlation, at the one k-point (½, ½, 0).", "known_error": "It missed 20 measured barriers in covalent semiconductors by 0.11 eV on average (at worst 0.77 too low). Other k-points moved its change by up to 0.05 eV in five hops in Si and Ge.", "barrier_eV": 0.74, "each_run_with_its_scf": ["23.1 minutes on 32 vCPUs, with 24 GiB", "20.0 minutes on 32 vCPUs, with 24 GiB"]}, {"method": "CCSD(T) embedded in RPA+", "program": "dft", "how": "The value in RPA+ on HSE06's orbitals, plus the change when coupled cluster with singles, doubles and perturbative triples replaces it for 72 electrons on and around 1 Pt, 3 Ga and 3 P, in the same cell and at the same k-point. It keeps about 8 to 11 virtual natural orbitals for each occupied one, with an MP2 correction for more. The rest of the crystal stays in RPA+.", "known_error": "It missed 20 measured barriers in covalent semiconductors by 0.11 eV on average (at worst 0.73 too low). A larger region or more virtual orbitals moved it by up to 0.03 eV in five simple closed-shell hops.", "doubts": ["Some of these results are doubtful; see the notes after them."], "barrier_eV": 0.83, "each_run_with_its_scf_and_rpa": ["78.0 minutes on 32 vCPUs, with 42 GiB", "71.6 minutes on 32 vCPUs, with 43 GiB"], "notes_on_the_results": {"doubts": ["The region's orbitals weren't clearly set apart from the rest in both structures, so the two regions may not be alike."]}}], "warnings_in_those_runs": {"correlation_precision": "With these settings, the correlated method runs partly below double precision."}, "structures": {"about": "r²SCAN's places in the smaller cell, in Å, of the atoms near the change, at the minimum and then at the saddle, where like atoms are paired by nearness. The saddle needn't lie beside the minimum, so the arrows needn't show a single hop, and an atom's periodic image may be nearer to the guest than the place that is shown. A star marks CCSD(T)'s region.", "unit_cell_ang": [[5.451, 0.0, 0.0], [0.0, 5.451, 0.0], [0.0, 0.0, 5.451]], "supercell_ang": [[0.0, 0.0, 10.902], [10.902, 0.0, 0.0], [0.0, 10.902, 0.0]], "atoms": ["Pt* 0.00 0.00 0.00 → -0.65 -0.37 -0.93", "Ga* 0.60 0.59 -2.30 → 0.84 0.67 -2.42", "P* -0.85 2.06 -0.82 → -0.79 1.99 -0.79", "P* 2.07 -0.87 -0.81 → 1.97 -0.81 -0.83", "P* -0.83 -0.86 2.08 → -0.84 -0.83 2.01", "Ga* -2.31 0.58 0.62 → -2.27 0.59 0.69", "Ga* 0.61 -2.33 0.62 → 0.53 -2.19 0.58", "Ga -2.12 -2.14 -2.11 → -2.16 -2.19 -2.11", "P -0.80 -0.82 -3.55 → -0.75 -0.81 -3.54", "P -3.56 -0.82 -0.78 → -3.58 -0.83 -0.73", "P -0.80 -3.58 -0.78 → -0.81 -3.62 -0.77"]}, "run_times": ["r²SCAN single point, in the DFT code, 2 runs (65 atoms): 20 to 22 s each on 16 vCPUs (AMD EPYC).", "HSE06 single point, in the DFT code, 2 runs (65 atoms): 133 to 136 s each on 16 vCPUs (AMD EPYC).", "RPA+ single point on r²SCAN's orbitals, in the DFT code, 2 runs (65 atoms): 1,069 to 1,081 s each on 32 vCPUs (AMD EPYC).", "RPA+ single point on HSE06's orbitals, in the DFT code, 2 runs (65 atoms): 1,201 to 1,388 s each on 32 vCPUs (AMD EPYC).", "CCSD(T) within RPA+ single point on HSE06's orbitals, in the DFT code, 2 runs (65 atoms): 4,296 to 4,684 s each on 32 vCPUs (AMD EPYC)."]}